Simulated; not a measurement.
{"series": "The slip by 1/3[1 -1 0 0] on (0 0 0 1), in the glide set in wurtzite crystals", "what_changes": "the crystal", "about": "These values are gathered from the members' own records, and the series may have further members that aren't given here. A pair of members is compared in the methods that have both. The methods disagree on it if two put it in opposite orders, each by more than any stated margin, and it's otherwise too close to tell if one is within that margin. Signs are counted likewise. A percentage is null where the mean size is within the margin. Agreement between methods doesn't show that they're right.", "quantities": [{"quantity": "the highest energy on the straight path, in mJ/m²", "methods_and_checks": ["r²SCAN relaxed a member in the DFT code, with plane waves and PAW, and any other functional is a single point on that structure, scaled to its own volume but for HSE06 and TASK. The energy of slip hasn't been checked against measurements."], "members": [{"member": "BeO", "r2SCAN": 1735.0, "HSE06": 1725.0, "PBEsol": 1718.0, "LDA": 1863.0}, {"member": "BN", "r2SCAN": 3448.0, "HSE06": 3579.0, "PBEsol": 3499.0, "LDA": 3664.0}, {"member": "AlN", "r2SCAN": 2485.0, "HSE06": 2501.0, "PBEsol": 2358.0, "LDA": 2485.0}, {"member": "SiC", "r2SCAN": 3107.0, "HSE06": 3182.0, "PBEsol": 2990.0, "LDA": 3083.0}, {"member": "ZnO", "r2SCAN": 1014.0, "HSE06": 1020.0, "PBEsol": 953.0, "LDA": 1062.0}, {"member": "ZnS", "r2SCAN": 770.0, "HSE06": 772.0, "PBEsol": 800.0, "LDA": 876.0}, {"member": "GaN", "r2SCAN": 1913.0, "HSE06": 1946.0, "PBEsol": 1836.0, "LDA": 1952.0}, {"member": "GaP", "r2SCAN": 1408.0, "HSE06": 1430.0, "PBEsol": 1391.0, "LDA": 1455.0}, {"member": "GaAs", "r2SCAN": 1298.0, "HSE06": 1319.0, "PBEsol": 1262.0, "LDA": 1325.0}, {"member": "CdS", "r2SCAN": 626.0, "HSE06": 603.0, "PBEsol": 640.0, "LDA": 708.0}, {"member": "CdSe", "r2SCAN": 579.0, "HSE06": 562.0, "PBEsol": 601.0, "LDA": 665.0}, {"member": "InN", "note": "In HSE06 the DFT code warned of gap_may_close. That is a numerical caution on a cell with little or no gap, and not a finding.", "r2SCAN": 1454.0, "HSE06": 1462.0, "PBEsol": 1395.0, "LDA": 1487.0}, {"member": "InP", "r2SCAN": 1096.0, "HSE06": 1106.0, "PBEsol": 1096.0, "LDA": 1154.0}, {"member": "InAs", "note": "In HSE06 the DFT code warned of gap_may_close. That is a numerical caution on a cell with little or no gap, and not a finding.", "r2SCAN": 1022.0, "HSE06": 1043.0, "PBEsol": 1007.0, "LDA": 1066.0}], "agreement": {"margin": 5.0, "all methods": {"on_each_member's_sign": {"agree": 14, "disagree": 0}, "on_each_pair's_order": {"agree": 89, "disagree": 0, "too_close_to_tell": 2}}, "HSE06 against r2SCAN": {"on_each_member's_sign": {"agree": 14, "disagree": 0}, "on_each_pair's_order": {"agree": 91, "disagree": 0}, "mean_difference": 21.1, "mean_absolute_difference_as_percent_of_the_mean_size": 1.8, "mean_absolute_difference_in_changes_between_members_as_percent_of_their_mean_size": 4.0}, "PBEsol against r2SCAN": {"on_each_member's_sign": {"agree": 14, "disagree": 0}, "on_each_pair's_order": {"agree": 90, "disagree": 0, "too_close_to_tell": 1}, "mean_difference": -29.2, "mean_absolute_difference_as_percent_of_the_mean_size": 2.9, "mean_absolute_difference_in_changes_between_members_as_percent_of_their_mean_size": 6.3}, "LDA against r2SCAN": {"on_each_member's_sign": {"agree": 14, "disagree": 0}, "on_each_pair's_order": {"agree": 90, "disagree": 0, "too_close_to_tell": 1}, "mean_difference": 63.6, "mean_absolute_difference_as_percent_of_the_mean_size": 4.3, "mean_absolute_difference_in_changes_between_members_as_percent_of_their_mean_size": 6.4}}}]}